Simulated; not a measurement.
{"formula": "YAuAl4Si2", "space_group": "R-3m", "property": "orbital make-up of the electronic states", "method": {"name": "r²SCAN, with Löwdin's projections of the states", "program": "our DFT code", "known_error": "In our tests on 61 crystals, our DFT code and VASP agreed within 0.05 eV on a centre and 1 point on a share nine times in ten, but another choice of orbitals often changes a share by 10 to 60% of itself, and typically moves a centre by 0.1 eV, or by 0.3 for an early metal's d and 0.7 for a metal's p."}, "notes": ["Our DFT code projects the states on free atoms' orbitals, made orthogonal by Löwdin's method, and our own script averages over energy, so counts and shares are approximate.", "A shell's centre is the mean energy of the middle 80% of its filled states, over all its element's atoms, and its marks are the means around their 10% and 90% points. Its count includes its share of the bonds, so a formally empty shell has one too.", "Energies are from the Fermi level, and states are counted down to −12 eV, or −17 for Y 4d, Al 3p and Si 3p. A shell may have gaps between its marks, so its centre is a mean and needn't be a level. Weight in a distant band can pull a mark far out, and the centre too.", "Densities of states are of both spins, and are converged to about 5%, except beside narrow peaks and in dips. Those at the Fermi level are averaged over about 0.1 eV, so beside a steep edge they take in its tail.", "The rest of the states lies in shells that aren't named, such as most elements' outer s, or in no orbital, as between the atoms. Most metals' empty p shells aren't projected on, so their neighbours' counts and shares take in part of that weight.", "The d shell of Y is wide enough to take in part of the neighbours' states, so its weight in the filled states and at the Fermi level can be too high.", "These states are calculated without spin–orbit coupling, which would split Au 5d."], "structure": {"cell": {"a": 4.179, "c": 30.724}, "sites": [["Y", "3a", 0, 0, 0], ["Au", "3b", 0, 0, 0.5], ["Al", "6c", 0, 0, 0.1937], ["Al", "6c", 0, 0, 0.4154], ["Si", "6c", 0, 0, 0.2771]], "relaxed_in": "r²SCAN", "starting_structure": "a guess, made by putting other elements into another crystal's structure, and relaxing or resizing it with learned potentials"}, "values": {"filled_shells": {"Y 4d": {"electrons_per_atom": 2.1, "centre_eV": -2.95, "lower_mark_eV": -7.5, "upper_mark_eV": -0.5}, "Au 5d": {"electrons_per_atom": 9.5, "centre_eV": -6.82, "lower_mark_eV": -7.6, "upper_mark_eV": -5.4}, "Al 3p": {"electrons_per_atom": 2.1, "centre_eV": -4.51, "lower_mark_eV": -9.3, "upper_mark_eV": -1.2}, "Si 3p": {"electrons_per_atom": 3.2, "centre_eV": -3.37, "lower_mark_eV": -6.2, "upper_mark_eV": -1.4}}, "states_at_the_fermi_level_per_eV_per_atom": 0.2, "mean_states_per_eV_per_atom_in_ranges_from_the_fermi_level": {"−1.5 to 0 eV": 0.25, "−0.3 to 0 eV": 0.2, "0 to 0.3 eV": 0.21, "0 to 1.5 eV": 0.37}, "shares_at_the_fermi_level_percent": {"Al 3p": 31, "Y 4d": 31, "Si 3p": 17, "Au 5d": 2, "the rest": 21}, "states_at_the_fermi_level_per_eV_per_atom_of_its_element": {"Y 4d": 0.48, "Au 5d": 0.025, "Al 3p": 0.12, "Si 3p": 0.13}}, "ground_state": {"method": "r²SCAN", "program": "our DFT code", "energy_above_hull_meV_per_atom": 0, "magnetic_order": "none"}, "notes_on_the_results": {"notes": ["Within 1.5 eV of the Fermi level the density of states, per eV and atom and averaged over about 0.1 eV, is highest (0.61) at +1.40 eV. Within 1.5 eV of the Fermi level it is lowest (0.20) at the Fermi level."]}, "run_times": {"this_property": ["Our DFT code, r²SCAN single point with density of states (8 atoms, 10×10×10 k-mesh, 18×18×18 k-mesh for the density of states): 19 s on 16 vCPUs (AMD EPYC)."]}}